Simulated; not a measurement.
{"series": "Sb clusters on α-cristobalite SiO₂(101) with 4.9 F per nm²", "what_changes": "the number of atoms", "about": "These values are gathered from the members' own records, and the series may have further members that aren't given here. A pair of members is compared in the methods that have both. The methods disagree on it if two put it in opposite orders, each by more than any stated margin, and it's otherwise too close to tell if one is within that margin. Signs are counted likewise. A percentage is null where the mean size is within the margin. Agreement between methods doesn't show that they're right.", "quantities": [{"quantity": "heaped less flat, for the whole cluster (positive if flat is lower), in eV", "methods_and_checks": ["Slab DFT in our DFT code, on the lowest flat and heaped clusters that a search with learned potentials and DFT found. Each semilocal method relaxed those, and any hybrid's or VASP's values are single points. A positive binding is a gain. One that breaks or much stretches a bond of the slab counts as reacted, and is used only where no other was found, or where most clusters react. A cluster is heaped if an atom sits on top of others, or stands over 1.2 Å above one and clearly further from the slab, so an upright one counts. Any other is called flat, and can be tilted, puckered or even three-dimensional. Either may be a saddle. This method missed our own marks against measurements. In r²SCAN+rVV10, dimers' binding on metals had a median error of 47% (0.09 eV; always guessing the measured median gives 34%), too strong in 6 of 14, with the right sign in 10 of 11 changes over 0.1 eV. Lone atoms' binding, nearly all on metals, had a median error of 26% (0.53 eV; always guessing the measured median gives 15%), too strong in 21 of 26, with the right sign in 48 of 62 changes over 0.1 eV. Whether the flat cluster of six is the lower gave the observed wetting in 50 of 59 pairs, and wrongly said 'wets' in 9 and 'does not wet' in 0, while guessing that metals alone are wetted gets 50. No nitride, silica or passivated face was among these. The search can miss a form's lowest cluster, and the slab, its mesh or a sheet's cell can be too small. A search of twice the effort from another seed, on 25 random pairs whose surface mostly stays intact, ended over 0.1 eV lower for 8 of 129 structures and as much higher for 1 (by at most 1.2 eV, or 11% of that one's binding against free atoms). It found 6 forms that the first hadn't, and missed 3. With a denser mesh (and a metal one layer thicker) or a wider sheet, the binding per atom of 12 clusters of four against free atoms moved by at most 0.09 eV (2%). Heaped less flat moved by at most 0.11 eV (10% of its mean size), but for one case whose new search missed the lowest heap, by 2.0 eV."], "members": [{"member": "2 atoms", "r²SCAN+rVV10": 0.05, "PBEsol": 0.01, "rev-vdW-DF2": 0.05, "HSE06+D3(BJ)": 0.1}, {"member": "3 atoms", "r²SCAN+rVV10": 0.03, "PBEsol": 0.0, "rev-vdW-DF2": 0.03}, {"member": "4 atoms", "note": "Its flat form's atoms differ in height by 1.3 Å, so that form isn't a level layer.", "r²SCAN+rVV10": -1.66, "PBEsol": -1.98, "rev-vdW-DF2": -1.75, "HSE06+D3(BJ)": -1.67}, {"member": "5 atoms", "note": "Its flat form's atoms differ in height by 1.4 Å, so that form isn't a level layer.", "r²SCAN+rVV10": -1.08, "PBEsol": -1.1, "rev-vdW-DF2": -0.96}, {"member": "6 atoms", "note": "Its flat form's atoms differ in height by 1.6 Å, so that form isn't a level layer.", "r²SCAN+rVV10": -2.0, "PBEsol": -2.0, "rev-vdW-DF2": -1.77, "HSE06+D3(BJ)": -2.11}], "agreement": {"margin": 0.05, "all methods": {"on_each_member's_sign": {"agree": 3, "disagree": 0, "too_close_to_tell": 2}, "on_each_pair's_order": {"agree": 8, "disagree": 0, "too_close_to_tell": 2}}, "PBEsol against r²SCAN+rVV10": {"on_each_member's_sign": {"agree": 3, "disagree": 0, "too_close_to_tell": 2}, "on_each_pair's_order": {"agree": 8, "disagree": 0, "too_close_to_tell": 2}, "mean_difference": -0.082, "mean_absolute_difference_as_percent_of_the_mean_size": 8.5, "mean_absolute_difference_in_changes_between_members_as_percent_of_their_mean_size": 11.4}, "rev-vdW-DF2 against r²SCAN+rVV10": {"on_each_member's_sign": {"agree": 3, "disagree": 0, "too_close_to_tell": 2}, "on_each_pair's_order": {"agree": 8, "disagree": 0, "too_close_to_tell": 2}, "mean_difference": 0.052, "mean_absolute_difference_as_percent_of_the_mean_size": 9.1, "mean_absolute_difference_in_changes_between_members_as_percent_of_their_mean_size": 13.1}, "HSE06+D3(BJ) against r²SCAN+rVV10": {"on_each_member's_sign": {"agree": 2, "disagree": 0, "too_close_to_tell": 1}, "on_each_pair's_order": {"agree": 3, "disagree": 0}, "mean_difference": -0.0233, "mean_absolute_difference_as_percent_of_the_mean_size": 4.6, "mean_absolute_difference_in_changes_between_members_as_percent_of_their_mean_size": 7.8}}}, {"quantity": "binding of the last atom, against a lone adatom, in eV", "methods_and_checks": ["Slab DFT in our DFT code, on the lowest flat and heaped clusters that a search with learned potentials and DFT found. Each semilocal method relaxed those, and any hybrid's or VASP's values are single points. A positive binding is a gain. One that breaks or much stretches a bond of the slab counts as reacted, and is used only where no other was found, or where most clusters react. A cluster is heaped if an atom sits on top of others, or stands over 1.2 Å above one and clearly further from the slab, so an upright one counts. Any other is called flat, and can be tilted, puckered or even three-dimensional. Either may be a saddle. This method missed our own marks against measurements. In r²SCAN+rVV10, dimers' binding on metals had a median error of 47% (0.09 eV; always guessing the measured median gives 34%), too strong in 6 of 14, with the right sign in 10 of 11 changes over 0.1 eV. Lone atoms' binding, nearly all on metals, had a median error of 26% (0.53 eV; always guessing the measured median gives 15%), too strong in 21 of 26, with the right sign in 48 of 62 changes over 0.1 eV. Whether the flat cluster of six is the lower gave the observed wetting in 50 of 59 pairs, and wrongly said 'wets' in 9 and 'does not wet' in 0, while guessing that metals alone are wetted gets 50. No nitride, silica or passivated face was among these. The search can miss a form's lowest cluster, and the slab, its mesh or a sheet's cell can be too small. A search of twice the effort from another seed, on 25 random pairs whose surface mostly stays intact, ended over 0.1 eV lower for 8 of 129 structures and as much higher for 1 (by at most 1.2 eV, or 11% of that one's binding against free atoms). It found 6 forms that the first hadn't, and missed 3. With a denser mesh (and a metal one layer thicker) or a wider sheet, the binding per atom of 12 clusters of four against free atoms moved by at most 0.09 eV (2%). Heaped less flat moved by at most 0.11 eV (10% of its mean size), but for one case whose new search missed the lowest heap, by 2.0 eV."], "members": [{"member": "2 atoms", "r²SCAN+rVV10": 2.76, "PBEsol": 3.5, "rev-vdW-DF2": 3.23, "HSE06+D3(BJ)": 2.7}, {"member": "3 atoms", "r²SCAN+rVV10": 2.31, "PBEsol": 2.61, "rev-vdW-DF2": 2.28}, {"member": "4 atoms", "note": "Its flat form's atoms differ in height by 1.3 Å, so that form isn't a level layer.", "r²SCAN+rVV10": 3.71, "PBEsol": 4.34, "rev-vdW-DF2": 3.84}, {"member": "5 atoms", "note": "Its flat form's atoms differ in height by 1.4 Å, so that form isn't a level layer.", "r²SCAN+rVV10": 1.5, "PBEsol": 1.81, "rev-vdW-DF2": 1.62}, {"member": "6 atoms", "note": "Its flat form's atoms differ in height by 1.6 Å, so that form isn't a level layer.", "r²SCAN+rVV10": 2.56, "PBEsol": 3.14, "rev-vdW-DF2": 2.77}], "agreement": {"margin": 0.05, "all methods": {"on_each_member's_sign": {"agree": 5, "disagree": 0}, "on_each_pair's_order": {"agree": 10, "disagree": 0}}, "PBEsol against r²SCAN+rVV10": {"on_each_member's_sign": {"agree": 5, "disagree": 0}, "on_each_pair's_order": {"agree": 10, "disagree": 0}, "mean_difference": 0.512, "mean_absolute_difference_as_percent_of_the_mean_size": 19.9, "mean_absolute_difference_in_changes_between_members_as_percent_of_their_mean_size": 24.6}, "rev-vdW-DF2 against r²SCAN+rVV10": {"on_each_member's_sign": {"agree": 5, "disagree": 0}, "on_each_pair's_order": {"agree": 10, "disagree": 0}, "mean_difference": 0.18, "mean_absolute_difference_as_percent_of_the_mean_size": 7.5, "mean_absolute_difference_in_changes_between_members_as_percent_of_their_mean_size": 22.4}}}]}